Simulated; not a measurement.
{"property": "nucleation of a metal on a surface: a small cluster, flat against heaped", "metal": "Ti", "atoms": 3, "substrate": "Ir(111)", "series": ["Ti clusters on Ir(111), by the number of atoms", "Clusters of 3 atoms on Ir(111), by the metal", "Clusters of 3 Ti atoms, by the substrate"], "slab": "The slab was cut from the bulk crystal, and its lowest 32 atoms are held. Its cell has 64 atoms.", "method": "Plane-wave PAW DFT, with a dipole correction, a 3×3 k-mesh and 0.15 eV of Gaussian smearing, from which the energies are extrapolated to none. r²SCAN+rVV10 (cutoff 570 eV) chose the structures. RPBE (420 eV) and PBEsol (420 eV) relaxed those again wherever they give a value, with no wider search. Each of these has its own lattice constant. In the DFT code each final energy had a search for lower electronic states with collinear spins, which doesn't try every magnetic order. There is no spin–orbit, zero-point or thermal term, and no vibrations were calculated. The free atom is in each method's lowest state, which needn't be the real atom's.", "search": "The learned potentials PET-MAD-S v1.6.0 and PET-OMat-S v1.0.0 (with D3) relaxed 200 random, grown and altered starts, and any that split or came within 4.3 Å of its periodic image was dropped. r²SCAN+rVV10 at 450 eV on a 2×2 k-mesh shifted off Γ began to relax 8 of their low structures, and went on with 4, of which 2 had the full settings. A potential also chose some of the relaxations' steps, but every structure here ends on DFT's own forces (at most 0.06 eV/Å, or 0.08 in the other relaxed methods).", "definitions": "A cluster is heaped if an atom sits on top of others, or stands over 1.2 Å above one and clearly further from the slab, so an upright one counts. Any other is called flat, and can be tilted, puckered or even three-dimensional. Either may be a saddle. One under which a bond of the slab has parted counts apart, as reacted. Reactions, alloying and defects weren't searched for. But for their difference, the energies are of the lower of flat and heaped, and a positive binding is a gain.", "known_errors": "This method missed our own marks against measurements. In r²SCAN+rVV10, dimers' binding on metals had a median error of 47% (0.09 eV; always guessing the measured median gives 34%), too strong in 6 of 14, with the right sign in 10 of 11 changes over 0.1 eV. Lone atoms' binding, nearly all on metals, had a median error of 26% (0.53 eV; always guessing the measured median gives 15%), too strong in 21 of 26, with the right sign in 48 of 62 changes over 0.1 eV. Whether the flat cluster of six is the lower gave the observed wetting in 50 of 59 pairs, and wrongly said 'wets' in 9 and 'does not wet' in 0, while guessing that metals alone are wetted gets 50. No nitride, silica or passivated face was among these. A search of twice the effort from another seed, on 25 random pairs of this sort, ended over 0.1 eV lower for 8 of 129 structures and as much higher for 1 (by at most 1.2 eV, or 11% of that one's binding against free atoms). It found 6 forms that the first hadn't, and missed 3. With a denser mesh (and a metal one layer thicker) or a wider sheet, the binding per atom of 12 clusters of four against free atoms moved by at most 0.09 eV (2%). Heaped less flat moved by at most 0.11 eV (10% of its mean size), but for one case whose new search missed the lowest heap, by 2.0 eV.", "energies_eV": {"binding per atom, against lone adatoms": {"r²SCAN+rVV10": -0.32, "RPBE": -0.29, "PBEsol": -0.31}, "binding of the last atom, against a lone adatom": {"r²SCAN+rVV10": -0.48, "RPBE": -0.45, "PBEsol": -0.49}, "energy per atom over the bulk metal": {"r²SCAN+rVV10": -1.24, "RPBE": -0.99, "PBEsol": -1.05}, "binding per atom, against free atoms": {"r²SCAN+rVV10": 6.12, "RPBE": 5.81, "PBEsol": 6.87}}, "agreement_on_the_sign": {"binding per atom, against lone adatoms": "all 3 methods agree"}, "forms_not_found": {"heaped": "The potentials' search gave no heaped structure, so DFT tried none."}, "structures_in_r²SCAN+rVV10": {"surface_cell_ang": [[10.84, 0.0], [5.42, 9.39]], "flat": {"shape": "planar", "raised_atoms": 0, "distances_between_neighbours_ang": [3.17, 3.17, 3.17], "each_atom's_nearest_in_the_slab_ang": ["Ir 2.31, Ir 2.44, Ir 2.44", "Ir 2.31, Ir 2.44, Ir 2.44", "Ir 2.31, Ir 2.44, Ir 2.44"], "heights_over_the_clean_slab's_highest_atom_but_H_ang": [1.9, 1.9, 1.9], "largest_move_of_a_slab_atom_but_H_ang": 0.2, "bader_charge_e": 3.5, "atoms'_Hirshfeld_moments_muB": [0.1, 0.1, 0.1], "moment_of_the_cell_muB": 0.5, "work_function_eV": 3.36, "binding_within_the_cluster_lifted_off_and_frozen_eV": 2.6, "binding_of_that_frozen_cluster_to_the_slab_eV": 15.75, "distance_to_its_periodic_image_ang": 7.7, "atoms_from_its_middle_ang": ["Ti 1.58 0.91 0.00", "Ti -1.58 0.91 0.00", "Ti 0.00 -1.83 0.00"], "nearest_slab_atoms_ang": ["Ir 2.78 1.61 -1.85", "Ir 0.00 -3.21 -1.85", "Ir -2.78 1.61 -1.85", "Ir 1.42 -0.82 -1.71", "Ir -1.42 -0.82 -1.71", "Ir 0.00 1.64 -1.71"]}}, "lone_adatom": {"binding_against_the_free_atom_eV": {"r²SCAN+rVV10": 6.43, "RPBE": 6.09, "PBEsol": 7.18}, "in_r²SCAN+rVV10": {"each_atom's_nearest_in_the_slab_ang": ["Ir 2.37, Ir 2.37, Ir 2.37"], "heights_over_the_clean_slab's_highest_atom_but_H_ang": [1.79], "largest_move_of_a_slab_atom_but_H_ang": 0.12, "bader_charge_e": 1.34, "atoms'_Hirshfeld_moments_muB": [0.0], "moment_of_the_cell_muB": 0.0, "work_function_eV": 4.39}}, "free_atom's_unpaired_electrons": {"r²SCAN+rVV10": 4.0, "RPBE": 3.7, "PBEsol": 4.0}, "bulk_metal_cohesive_energy_eV": {"r²SCAN+rVV10": 4.88, "RPBE": 4.81, "PBEsol": 5.82}, "clean_slab_in_r²SCAN+rVV10": {"work_function_eV": 5.57}, "other_runs": "Those of the lone adatom, the clean slab and the other references are in this pair's record of two atoms, and each smaller cluster's in its own.", "run_times": ["search for a cluster's structures on the learned potential PET-MAD-S v1.6.0 (67 atoms): 259 s on 8 vCPUs (Intel Xeon).", "search for a cluster's structures on the learned potential PET-OMat-S v1.0.0 (67 atoms): 253 s on 8 vCPUs (Intel Xeon).", "r²SCAN+rVV10 points of a first look at a cluster (first steps chosen on PET-MAD-S v1.6.0, corrected to them), in the DFT code, 3 runs (67 atoms): 523 to 923 s each on 8 vCPUs (AMD EPYC 9755, Intel Xeon).", "r²SCAN+rVV10 points of a first look at a cluster (first steps chosen on PET-OMat-S v1.0.0, corrected to them), in the DFT code, 5 runs (67 atoms): 341 to 974 s each on 8 vCPUs (AMD EPYC, Intel Xeon).", "r²SCAN+rVV10 points that relax a cluster, with the search for lower states (first steps chosen on PET-MAD-S v1.6.0, corrected to them), in the DFT code (67 atoms): 1,264 s on 16 vCPUs (AMD EPYC).", "r²SCAN+rVV10 points that relax a cluster, with the search for lower states (first steps chosen on PET-OMat-S v1.0.0, corrected to them), in the DFT code (67 atoms): 2,840 s on 16 vCPUs (Intel Xeon).", "RPBE points that relax a cluster, with the search for lower states (first steps chosen on PET-MAD-S v1.6.0, corrected to them), in the DFT code (67 atoms): 394 s on 16 vCPUs (Intel Xeon).", "PBEsol points that relax a cluster, with the search for lower states (first steps chosen on PET-MAD-S v1.6.0, corrected to them), in the DFT code (67 atoms): 327 s on 16 vCPUs (AMD EPYC).", "r²SCAN+rVV10 single points of a cluster lifted off its slab, with the search for lower states, in the DFT code (3 atoms): 843 s on 8 vCPUs (Intel Xeon)."]}